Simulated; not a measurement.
{"series": "The (111) films of Al3Sc (L12), with O on the upper face", "what_changes": "the thickness", "about": "These values are gathered from the members' own records, and the series may have further members that aren't given here. A pair of members is compared in the methods that have both. The methods disagree on it if two put it in opposite orders, each by more than any stated margin, and it's otherwise too close to tell if one is within that margin. Signs are counted likewise. A percentage is null where the mean size is within the margin. Agreement between methods doesn't show that they're right.", "quantities": [{"quantity": "the ballistic conductance per area along [10-1], in 1/(fΩ m²)", "methods_and_checks": ["Plane-wave DFT in VASP, for perfect, free-standing cuts through the crystal, relaxed in r²SCAN, and scaled to each other method's lattice. The cover has one atom in each repeat of the bare film, or 3.5 per nm². It's perfectly ordered, so it changes the bands but scatters nothing. Its atoms lie 5.8 Å apart, in rows that are 5.0 Å apart and run at 60° to [10-1] and 30° to [1-21]. Sizes are nominal. The ballistic conductance counts the open channels at 300 K, and isn't a resistivity. It hasn't been checked against measurements."], "members": [{"member": "0.71 nm, of Al9Sc3O", "note": "Of the bare film. In r²SCAN, PBEsol and RPBE the conductance changes by over half within 0.1 eV of the chemical potential, so a small error in the levels would move it much.", "r²SCAN": 0.362, "PBEsol": 0.372, "RPBE": 0.354}, {"member": "1.18 nm, of Al15Sc5O", "r²SCAN": 0.314, "PBEsol": 0.327, "RPBE": 0.312}, {"member": "1.89 nm, of Al24Sc8O", "r²SCAN": 0.323, "PBEsol": 0.327, "RPBE": 0.321}, {"member": "3.07 nm, of Al39Sc13O", "r²SCAN": 0.363, "PBEsol": 0.368, "RPBE": 0.355}], "agreement": {"margin": 0.02, "all methods": {"on_each_member's_sign": {"agree": 4, "disagree": 0}, "on_each_pair's_order": {"agree": 4, "disagree": 0, "too_close_to_tell": 2}}, "PBEsol against r²SCAN": {"on_each_member's_sign": {"agree": 4, "disagree": 0}, "on_each_pair's_order": {"agree": 4, "disagree": 0, "too_close_to_tell": 2}, "mean_difference": 0.008, "mean_absolute_difference_as_percent_of_the_mean_size": 2.3, "mean_absolute_difference_in_changes_between_members_as_percent_of_their_mean_size": 17.2}, "RPBE against r²SCAN": {"on_each_member's_sign": {"agree": 4, "disagree": 0}, "on_each_pair's_order": {"agree": 4, "disagree": 0, "too_close_to_tell": 2}, "mean_difference": -0.005, "mean_absolute_difference_as_percent_of_the_mean_size": 1.5, "mean_absolute_difference_in_changes_between_members_as_percent_of_their_mean_size": 12.9}}}, {"quantity": "the ballistic conductance per area along [1-21], in 1/(fΩ m²)", "methods_and_checks": ["Plane-wave DFT in VASP, for perfect, free-standing cuts through the crystal, relaxed in r²SCAN, and scaled to each other method's lattice. The cover has one atom in each repeat of the bare film, or 3.5 per nm². It's perfectly ordered, so it changes the bands but scatters nothing. Its atoms lie 5.8 Å apart, in rows that are 5.0 Å apart and run at 60° to [10-1] and 30° to [1-21]. Sizes are nominal. The ballistic conductance counts the open channels at 300 K, and isn't a resistivity. It hasn't been checked against measurements."], "members": [{"member": "0.71 nm, of Al9Sc3O", "note": "Of the bare film. In r²SCAN, PBEsol and RPBE the conductance changes by over half within 0.1 eV of the chemical potential, so a small error in the levels would move it much.", "r²SCAN": 0.372, "PBEsol": 0.383, "RPBE": 0.367}, {"member": "1.18 nm, of Al15Sc5O", "r²SCAN": 0.307, "PBEsol": 0.322, "RPBE": 0.308}, {"member": "1.89 nm, of Al24Sc8O", "r²SCAN": 0.337, "PBEsol": 0.339, "RPBE": 0.337}, {"member": "3.07 nm, of Al39Sc13O", "r²SCAN": 0.359, "PBEsol": 0.363, "RPBE": 0.351}], "agreement": {"margin": 0.02, "all methods": {"on_each_member's_sign": {"agree": 4, "disagree": 0}, "on_each_pair's_order": {"agree": 3, "disagree": 0, "too_close_to_tell": 3}}, "PBEsol against r²SCAN": {"on_each_member's_sign": {"agree": 4, "disagree": 0}, "on_each_pair's_order": {"agree": 4, "disagree": 0, "too_close_to_tell": 2}, "mean_difference": 0.008, "mean_absolute_difference_as_percent_of_the_mean_size": 2.3, "mean_absolute_difference_in_changes_between_members_as_percent_of_their_mean_size": 21.2}, "RPBE against r²SCAN": {"on_each_member's_sign": {"agree": 4, "disagree": 0}, "on_each_pair's_order": {"agree": 4, "disagree": 0, "too_close_to_tell": 2}, "mean_difference": -0.003, "mean_absolute_difference_as_percent_of_the_mean_size": 1.0, "mean_absolute_difference_in_changes_between_members_as_percent_of_their_mean_size": 14.7}}}, {"quantity": "the adsorption energy over half a molecule, in eV", "methods_and_checks": ["Plane-wave DFT in VASP, for perfect, free-standing cuts through the crystal, relaxed in r²SCAN, and scaled to each other method's lattice. The cover has one atom in each repeat of the bare film, or 3.5 per nm². It's perfectly ordered, so it changes the bands but scatters nothing. Its atoms lie 5.8 Å apart, in rows that are 5.0 Å apart and run at 60° to [10-1] and 30° to [1-21]. Sizes are nominal. The ballistic conductance counts the open channels at 300 K, and isn't a resistivity. It hasn't been checked against measurements."], "members": [{"member": "0.71 nm, of Al9Sc3O", "note": "Of the bare film. In r²SCAN, PBEsol and RPBE the conductance changes by over half within 0.1 eV of the chemical potential, so a small error in the levels would move it much.", "r²SCAN": -4.85, "PBEsol": -4.66, "RPBE": -4.26}, {"member": "1.18 nm, of Al15Sc5O", "r²SCAN": -4.84, "PBEsol": -4.65, "RPBE": -4.23}, {"member": "1.89 nm, of Al24Sc8O", "r²SCAN": -4.86, "PBEsol": -4.67, "RPBE": -4.23}, {"member": "3.07 nm, of Al39Sc13O", "r²SCAN": -4.84, "PBEsol": -4.64, "RPBE": -4.21}], "agreement": {"margin": 0.03, "all methods": {"on_each_member's_sign": {"agree": 4, "disagree": 0}, "on_each_pair's_order": {"agree": 0, "disagree": 0, "too_close_to_tell": 6}}, "PBEsol against r²SCAN": {"on_each_member's_sign": {"agree": 4, "disagree": 0}, "on_each_pair's_order": {"agree": 0, "disagree": 0, "too_close_to_tell": 6}, "mean_difference": 0.192, "mean_absolute_difference_as_percent_of_the_mean_size": 4.0, "mean_absolute_difference_in_changes_between_members_as_percent_of_their_mean_size": null}, "RPBE against r²SCAN": {"on_each_member's_sign": {"agree": 4, "disagree": 0}, "on_each_pair's_order": {"agree": 0, "disagree": 0, "too_close_to_tell": 6}, "mean_difference": 0.615, "mean_absolute_difference_as_percent_of_the_mean_size": 12.7, "mean_absolute_difference_in_changes_between_members_as_percent_of_their_mean_size": null}}}]}